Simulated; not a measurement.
{"series": "Diffusion of Re along the Σ9 (221)[1-10] symmetric tilt boundary of metals", "what_changes": "the host", "about": "These values are gathered from the members' own records, and the series may have further members that aren't given here. A pair of members is compared in the methods that have both. The methods disagree on it if two put it in opposite orders, each by more than any stated margin, and it's otherwise too close to tell if one is within that margin. Signs are counted likewise. A percentage is null where the mean size is within the margin. Agreement between methods doesn't show that they're right.", "quantities": [{"quantity": "activation energy in the easiest direction, in eV", "methods_and_checks": ["r²SCAN forms and saddles in the DFT code, from a learned potential's search, with the other methods as single points on those structures, scaled to their own lattices. They're at 0 K, with one defect in a small periodic cell. Each activation energy counts from the lowest state in its own cell, so a boundary that binds the mover can have a higher one than the crystal and still carry more. H, B, C, N and O were made to travel only as interstitials. This sort missed its lab check, of activation energies in metals. Differences between guests in one metal were off by 0.41 eV, or 148% of their measured size. Differences between metals' self-diffusion were off by 0.50 eV, or 54% of their measured size. Most guests' measurements are of the triple product, which includes segregation, and were compared with the route's top over the guest in the perfect crystal. The median of three of our higher-energy boundaries stood for a polycrystal. Each was taken in its easiest direction, though a real polycrystal needs the harder ones too."], "members": [{"member": "Mo (bcc)", "r²SCAN": 1.96, "PBEsol": 1.92, "RPBE": 1.79}, {"member": "Ir (fcc)", "r²SCAN": 3.48, "PBEsol": 3.63, "RPBE": 3.24}], "agreement": {"margin": 0.05, "all methods": {"on_each_member's_sign": {"agree": 2, "disagree": 0}, "on_each_pair's_order": {"agree": 1, "disagree": 0}}, "PBEsol against r²SCAN": {"on_each_member's_sign": {"agree": 2, "disagree": 0}, "on_each_pair's_order": {"agree": 1, "disagree": 0}, "mean_difference": 0.055, "mean_absolute_difference_as_percent_of_the_mean_size": 3.5, "mean_absolute_difference_in_changes_between_members_as_percent_of_their_mean_size": 12.5}, "RPBE against r²SCAN": {"on_each_member's_sign": {"agree": 2, "disagree": 0}, "on_each_pair's_order": {"agree": 1, "disagree": 0}, "mean_difference": -0.205, "mean_absolute_difference_as_percent_of_the_mean_size": 7.5, "mean_absolute_difference_in_changes_between_members_as_percent_of_their_mean_size": 4.6}}}, {"quantity": "segregation energy of the lowest state, in eV (negative where it's bound)", "methods_and_checks": ["r²SCAN forms and saddles in the DFT code, from a learned potential's search, with the other methods as single points on those structures, scaled to their own lattices. They're at 0 K, with one defect in a small periodic cell. Each activation energy counts from the lowest state in its own cell, so a boundary that binds the mover can have a higher one than the crystal and still carry more. H, B, C, N and O were made to travel only as interstitials. This sort missed its lab check, of activation energies in metals. Differences between guests in one metal were off by 0.41 eV, or 148% of their measured size. Differences between metals' self-diffusion were off by 0.50 eV, or 54% of their measured size. Most guests' measurements are of the triple product, which includes segregation, and were compared with the route's top over the guest in the perfect crystal. The median of three of our higher-energy boundaries stood for a polycrystal. Each was taken in its easiest direction, though a real polycrystal needs the harder ones too."], "members": [{"member": "Mo (bcc)", "r²SCAN": -0.51, "PBEsol": -0.48, "RPBE": -0.49}, {"member": "Ir (fcc)", "note": "For Re in place of Ir, with one Ir vacancy, in the perfect crystal: the final single point at its highest point in any direction is magnetic, which lowers it by 0.19 eV in r²SCAN and 0.07 eV in RPBE, and it wasn't relaxed in that state.", "r²SCAN": -0.14, "PBEsol": -0.14, "RPBE": -0.13}], "agreement": {"margin": 0.05, "all methods": {"on_each_member's_sign": {"agree": 2, "disagree": 0}, "on_each_pair's_order": {"agree": 1, "disagree": 0}}, "PBEsol against r²SCAN": {"on_each_member's_sign": {"agree": 2, "disagree": 0}, "on_each_pair's_order": {"agree": 1, "disagree": 0}, "mean_difference": 0.015, "mean_absolute_difference_as_percent_of_the_mean_size": 4.6, "mean_absolute_difference_in_changes_between_members_as_percent_of_their_mean_size": 8.1}, "RPBE against r²SCAN": {"on_each_member's_sign": {"agree": 2, "disagree": 0}, "on_each_pair's_order": {"agree": 1, "disagree": 0}, "mean_difference": 0.015, "mean_absolute_difference_as_percent_of_the_mean_size": 4.6, "mean_absolute_difference_in_changes_between_members_as_percent_of_their_mean_size": 2.7}}}, {"quantity": "activation energy in the easiest direction less the perfect crystal's, in eV", "methods_and_checks": ["r²SCAN forms and saddles in the DFT code, from a learned potential's search, with the other methods as single points on those structures, scaled to their own lattices. They're at 0 K, with one defect in a small periodic cell. Each activation energy counts from the lowest state in its own cell, so a boundary that binds the mover can have a higher one than the crystal and still carry more. H, B, C, N and O were made to travel only as interstitials. This sort missed its lab check, of activation energies in metals. Differences between guests in one metal were off by 0.41 eV, or 148% of their measured size. Differences between metals' self-diffusion were off by 0.50 eV, or 54% of their measured size. Most guests' measurements are of the triple product, which includes segregation, and were compared with the route's top over the guest in the perfect crystal. The median of three of our higher-energy boundaries stood for a polycrystal. Each was taken in its easiest direction, though a real polycrystal needs the harder ones too."], "members": [{"member": "Mo (bcc)", "r²SCAN": -2.61, "PBEsol": -2.4, "RPBE": -2.26}, {"member": "Ir (fcc)", "note": "For Re in place of Ir, with one Ir vacancy, in the perfect crystal: the final single point at its highest point in any direction is magnetic, which lowers it by 0.19 eV in r²SCAN and 0.07 eV in RPBE, and it wasn't relaxed in that state.", "r²SCAN": -1.51, "PBEsol": -1.82, "RPBE": -1.54}], "agreement": {"margin": 0.05, "all methods": {"on_each_member's_sign": {"agree": 2, "disagree": 0}, "on_each_pair's_order": {"agree": 1, "disagree": 0}}, "PBEsol against r²SCAN": {"on_each_member's_sign": {"agree": 2, "disagree": 0}, "on_each_pair's_order": {"agree": 1, "disagree": 0}, "mean_difference": -0.05, "mean_absolute_difference_as_percent_of_the_mean_size": 12.6, "mean_absolute_difference_in_changes_between_members_as_percent_of_their_mean_size": 47.3}, "RPBE against r²SCAN": {"on_each_member's_sign": {"agree": 2, "disagree": 0}, "on_each_pair's_order": {"agree": 1, "disagree": 0}, "mean_difference": 0.16, "mean_absolute_difference_as_percent_of_the_mean_size": 9.2, "mean_absolute_difference_in_changes_between_members_as_percent_of_their_mean_size": 34.5}}}, {"quantity": "activation energy of that mover's dilute flux in the easiest direction less the perfect crystal's, in eV (with the segregation energy counted)", "methods_and_checks": ["r²SCAN forms and saddles in the DFT code, from a learned potential's search, with the other methods as single points on those structures, scaled to their own lattices. They're at 0 K, with one defect in a small periodic cell. Each activation energy counts from the lowest state in its own cell, so a boundary that binds the mover can have a higher one than the crystal and still carry more. H, B, C, N and O were made to travel only as interstitials. This sort missed its lab check, of activation energies in metals. Differences between guests in one metal were off by 0.41 eV, or 148% of their measured size. Differences between metals' self-diffusion were off by 0.50 eV, or 54% of their measured size. Most guests' measurements are of the triple product, which includes segregation, and were compared with the route's top over the guest in the perfect crystal. The median of three of our higher-energy boundaries stood for a polycrystal. Each was taken in its easiest direction, though a real polycrystal needs the harder ones too."], "members": [{"member": "Mo (bcc)", "r²SCAN": -3.12, "PBEsol": -2.88, "RPBE": -2.74}, {"member": "Ir (fcc)", "note": "For Re in place of Ir, with one Ir vacancy, in the perfect crystal: the final single point at its highest point in any direction is magnetic, which lowers it by 0.19 eV in r²SCAN and 0.07 eV in RPBE, and it wasn't relaxed in that state.", "r²SCAN": -1.64, "PBEsol": -1.96, "RPBE": -1.67}], "agreement": {"margin": 0.05, "all methods": {"on_each_member's_sign": {"agree": 2, "disagree": 0}, "on_each_pair's_order": {"agree": 1, "disagree": 0}}, "PBEsol against r²SCAN": {"on_each_member's_sign": {"agree": 2, "disagree": 0}, "on_each_pair's_order": {"agree": 1, "disagree": 0}, "mean_difference": -0.04, "mean_absolute_difference_as_percent_of_the_mean_size": 11.8, "mean_absolute_difference_in_changes_between_members_as_percent_of_their_mean_size": 37.8}, "RPBE against r²SCAN": {"on_each_member's_sign": {"agree": 2, "disagree": 0}, "on_each_pair's_order": {"agree": 1, "disagree": 0}, "mean_difference": 0.175, "mean_absolute_difference_as_percent_of_the_mean_size": 8.6, "mean_absolute_difference_in_changes_between_members_as_percent_of_their_mean_size": 27.7}}}]}